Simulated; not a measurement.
{"film": "amorphous In–Ga–Zn oxide (In:Ga:Zn = 1:2:1)", "defect": "a doubly ionised oxygen vacancy", "series": "Oxygen vacancies in whole cells of amorphous In–Ga–Zn oxides, from film to film", "method": "Plane-wave PAW DFT in our DFT code, at the one k-point (¼, ¼, ¼) and at the film's own fixed lattice. r²SCAN found the structures, with the middle of a smooth cutoff at 330 eV in the searches and then at 540 eV. HSE06, DD-PBE0 and HISS are single points at those structures, at 510 eV. DD-PBE0 has 1/ε∞ = 0.287 of exact exchange, by the film's calculated ε∞, and HISS is a double range-separated hybrid. An even number of electrons was relaxed without spin, and then tested for a lower magnetic state in r²SCAN, but not in the hybrids. \"HSE06, relaxed\" has each structure converged again in HSE06. The search alone was at the k-point (½, ½, ½). A site is named by the metals about its O in the perfect film. A vacancy's site is the O's place that is left over when all O are matched to those by the least movement. The vacancy was relaxed at every O, and again with each near O halfway into it. Further starts came from a learned potential, which relaxed nine hard shakes at every O, and annealed the 16 lowest sites for 16 ps at up to 900 K. The neutral vacancy was relaxed at every O and about the lowest ionised forms, with metals drawn together, but had no anneal of its own, which may raise the level. A neutral form counts only if it keeps its electrons, though one that gives them to the conduction band may lie lower. A minimum or a hop wasn't kept if its atoms that move over 0.5 Å (16 or more, for a neutral form) form a chain across the cell, and so join their own images. A glass can relax for good when it's disturbed. So at low or limiting minima the defect was undone and the film relaxed, and any gain of over 0.05 eV was added back there, and at each minimum that is nearer to that film than to the first. That test can miss a gain, so a low site may still owe some of its depth to one. It can also find a gain that a form hadn't taken, which puts that form too high. A vacancy's O was put back in its own place and in other holes, 24 of them for the lowest sites. Hops between those minima were then tried in rounds, the likeliest to carry the flow first, by nudged elastic bands, and each saddle was converged and relaxed down both sides. It gets the lesser of their gains, and lies no lower than either. A converged elastic band also joins its own ends, at its top, and a low one that failed to was run longer, with twice the images. A band can step over a narrow saddle or a gain, or pass through a minimum or a hop that spans the cell, and so may join its ends too low. A minimum's chain across the cell was counted from the first film. But once the search had ended, up to two refused minima of charge +2 were tested further, if they lay over 0.05 eV under the lowest and had no chain as counted from a film that had relaxed for good. Each was kept if it stayed that low after more tests for a gain, and also after allowing for its change against plain vacancies in a cell four times as large. A gain that those tests found was also added back at any kept minimum that is nearer to its film than to every earlier one. The long-range barrier is the top of the lowest way that was found from a site to its own periodic image, over the cell's lowest site, without the zero-point energy. The diffusivity D is that of one defect in equilibrium on the whole periodic network, as the mean of three axes. The search aims at the lowest way in any direction, so D is often that of one channel, which repeats from cell to cell. Rates are from harmonic transition-state theory with quantum modes and no thermal expansion, times Skodje and Truhlar's tunnelling factor for a parabolic barrier. A prefactor is one saddle's rate divided by exp(−barrier/kT), so it includes the zero-point energy, which the barrier leaves out. Every method's rate has r²SCAN's prefactor, in which any other mode within 15 cm⁻¹ of zero counts as 15. The modes are the whole cell's, at the search's settings. A site's share of the time includes its vibrations' free energy, and a rate from the lowest site counts only for that site's share. Only the sites and saddles that matter most were converged at 540 eV, and have their own hybrids and modes. The rest keep the search's energies, moved as those moved on average, though a hybrid can reorder them by a few tenths of an eV. A linear fit of ours, of the hybrids' energies to interatomic distances, then picked any further minima of charge +2 that a hybrid might put under the lowest, and up to three of those were converged too. One was passed over if it lay in another relaxed film, or if its own or a neighbour's undoing showed a gain in r²SCAN, or by that fit one of over half its depth in a hybrid. No value is the fit's. It also picked saddles to converge, where their assumed heights made a hybrid's way across seem too low or too high. A step's free energy is never taken as lower than that of either end. Where unconverged minima more than halved D in that way, the weightiest were converged too. A missed hop would make D too low, and a missed deeper site too high. A real film also has rarer and deeper sites than one cell, and other defects that trap, so fewer defects should move more slowly there. A formation energy has the Fermi level at the same method's conduction edge, with the atoms at rest, counts O from ½O₂ and H from ½H₂, and has Kumagai and Oba's correction for a charge's images, as the mean over the cell's converged structures at that charge. The level is the Fermi level at which the lowest forms that were found at the two charges tie, wherever they lie in the cell. It's counted from that edge, so one in the gap is negative. D is the vacancy's, as the net flow of O that it carries, and not a tracer's. D at the edge is for the Fermi level at the conduction edge, if the ionised vacancy freely becomes the cell's lowest neutral one, which is assumed not to move. That one's hops would raise it, and a lower neutral form would lower it. It leaves out the charge +1, and the change in vibrations between those two. In, Ga and Zn count as bonded to O within 2.65, 2.35 and 2.5 Å, and to H within 2.45, 2.2 and 2.25. A bond to O is broken or made if it passes that by 0.15 Å on both sides.", "film's_making": "The film is modelled by 8 cubic, periodic and stoichiometric cells of 171 atoms, with no surface and no hydrogen of their own. A learned potential cooled each from a melt, at 10 K/ps from 1,900 to 700 K, at no pressure. r²SCAN relaxed the cells to zero pressure, though a cube keeps a shear stress of about 1 GPa, and aged them: it put a vacancy (neutral, and +2) or a proton at each O, or a hydride beside each metal atom, relaxed, undid that and relaxed again, and kept any form that was over 0.04 eV lower with no O–O or metal–metal bond. A wider search can still find lower ones. A sputtered or ALD film isn't made so, and its structure may differ.", "known_errors": "An ionised vacancy's change fills much of so small a cell, so one cell's figures are rough. In six cells of different compositions, r²SCAN's search went on with more starts at every O, about 65% more hops and a longer anneal at 1,000 K. That found a lower way across in three, by 0.10 to 0.32 eV, and moved the barrier by 0.13 eV (root mean square; 9%) and D at 300 °C by 0.9 of a decade. In 12 cells the lowest site and the two weightiest saddles were converged again in a cell eight times as large, in r²SCAN at the lower cutoff and with no new search. The heights of 19 saddles moved by 0.27 eV (root mean square; 19% of the mean barrier), and by up to 0.8, while 5 didn't converge. None of those cells was of lowered density. A minimum that is nearer to several relaxed films than to the first takes the greatest of their gains, which may be too much. At the search's own sites every method takes r²SCAN's gain, which the lowest has in about a third of the cells. Some of a site's depth in a hybrid may be a gain of the film's that r²SCAN lacks. The remaining tests were of single hops in such films. At the full cutoff and with opposite finite differences, 12 hops' r²SCAN prefactors moved by 0.08 of a decade (root mean square; 20%), but the harmonic approximation itself wasn't tested. At the same structures, 31 r²SCAN barriers differed in VASP by 0.05 eV (root mean square; 6%). Against the RPA at the same structures, 36 barriers of defects with H were on average 12% lower in r²SCAN, and 7 to 8% in HSE06 and DD-PBE0, while HISS's scattered by 12%. For 24 of bare vacancies, the root mean square difference was 5% in HSE06 and DD-PBE0, 10% in r²SCAN and 14% in HISS.", "lab_check": "We found no measured barrier or rate that is known to be this defect's, so these values are unchecked. Models of films' anneals and transistors' drift that were built on like calculations have missed their tests against measurements.", "cell": {"name": "cell 4", "atoms": "In18 Ga36 Zn18 O99", "side_Å": 12.97, "film's_density_g/cm³": 5.66, "defects_per_cm³": "5e+20"}, "search": "740 relaxations and 630 tried hops gave 467 minima and 317 saddles that were kept. Of those, 6 sites and 8 tops were converged at 540 eV and kept, which in r²SCAN at 300 °C have 100% of the defect's time and 89% of the resistance. The main ones are given.", "lowest_sites": [{"site": "O 143 (InGa2)", "film's_change": {"furthest_move": "Ga by 0.98 Å", "move_over_0.5_Å": "1 Ga, 1 Zn and 1 O", "bonds_broken": "1 Zn–O", "bonds_made": "1 Ga–O and 1 Zn–O"}, "over_the_lowest_eV": {"r²SCAN": 0.0, "HSE06": 0.0, "DD-PBE0": 0.0, "HISS": 0.0, "HSE06, relaxed": 0.0}, "share_of_the_defect's_time_in_r²SCAN": {"100 °C": "89%", "400 °C": "74%"}}, {"site": "O 143 (InGa2)", "film's_change": {"furthest_move": "Ga by 1.19 Å", "move_over_0.5_Å": "2 Ga, 1 Zn, 2 O and 1 In", "bonds_broken": "1 Ga–O and 2 Zn–O", "bonds_made": "1 In–O, 2 Ga–O and 1 Zn–O"}, "over_the_lowest_eV": {"r²SCAN": 0.07, "HSE06": 0.13, "DD-PBE0": 0.14, "HISS": 0.16, "HSE06, relaxed": 0.13}, "share_of_the_defect's_time_in_r²SCAN": {"100 °C": "10%", "400 °C": "20%"}}], "lowest_way_across_in_r²SCAN": {"steps": 10, "sites": "O 80 (InGa2), O 119 (InGa2Zn), O 143 (InGa2), O 92 (Ga3Zn), O 143 (InGa2), O 83 (InGa2), O 107 (In3Ga), O 146 (In3Ga), O 80 (InGa2)"}, "limiting_steps": [{"step": "O moves into the vacancy", "top": "a saddle", "sites": ["Ga3Zn", "InGa2"], "O_moves_Å": 1.63, "film's_change": {"furthest_move": "O by 1.63 Å", "move_over_0.5_Å": "3 O", "bonds_broken": "1 In–O, 1 Ga–O and 1 Zn–O", "bonds_made": "4 In–O, 3 Ga–O and 1 Zn–O"}, "moving_O's_metals": "Ga at 1.90 Å (4 O), In at 2.13 Å (6 O), In at 2.57 Å (6 O)", "atoms_within_3.5_Å_of_the_moving_O_xyz": "O 0.00 0.00 0.00; Ga 0.30 -1.50 -1.12; In 0.35 1.40 -1.57; Ga -2.02 1.25 0.80; In 0.29 -0.64 2.47; O -1.48 -2.06 -1.12; O -1.43 0.49 2.32; O 1.03 -0.50 -2.56; O 0.98 2.82 -0.14; Ga -2.51 -0.67 -1.71; O 2.22 0.15 2.28; O -3.11 0.61 -0.55; O -1.49 0.42 -2.87; O 1.42 -2.91 -0.64; O -0.81 -2.50 2.11; Ga 3.30 -0.01 0.77", "imaginary_wavenumber_cm⁻¹": 69, "over_the_lowest_site_eV": {"r²SCAN": 1.95, "HSE06": 1.97, "DD-PBE0": 2.01, "HISS": 2.07, "HSE06, relaxed": 1.97}, "prefactor_from_r²SCAN's_lowest_site_THz": {"100 °C": 6.5, "200 °C": 6.3, "300 °C": 6.1, "400 °C": 6.1}, "share_of_the_network's_resistance_in_r²SCAN": {"100 °C": "16%", "400 °C": "32%"}}, {"step": "the film rearranges about the defect", "top": "a saddle", "sites": ["Ga3Zn"], "O_moves_Å": 0.85, "film's_change": {"furthest_move": "Ga by 1.00 Å", "move_over_0.5_Å": "1 Ga and 2 O", "bonds_broken": "2 Ga–O and 1 Zn–O", "bonds_made": "1 In–O and 1 Ga–O"}, "moving_O's_metals": "Ga at 2.01 Å (5 O), In at 2.07 Å (5 O), Ga at 2.16 Å (4 O)", "atoms_within_3.5_Å_of_the_moving_O_xyz": "O 0.00 0.00 0.00; Ga -1.48 1.00 0.90; In 0.78 1.36 -1.35; Ga 0.61 -1.71 -1.17; O -1.15 -2.24 -0.97; O -0.99 0.39 2.56; Ga -2.19 -0.83 -1.48; O 1.37 -0.49 -2.36; O -2.80 0.47 -0.35; In 0.65 -0.80 2.75; O 1.42 2.69 0.14; O -1.37 0.21 -2.84; O -1.36 2.87 0.78; O -0.40 -2.62 2.27", "imaginary_wavenumber_cm⁻¹": 92, "over_the_lowest_site_eV": {"r²SCAN": 1.86, "HSE06": 1.87, "DD-PBE0": 1.91, "HISS": 2.05, "HSE06, relaxed": 1.86}, "prefactor_from_r²SCAN's_lowest_site_THz": {"100 °C": 1.3, "200 °C": 1.2, "300 °C": 1.1, "400 °C": 1.1}, "share_of_the_network's_resistance_in_r²SCAN": {"100 °C": "30%", "400 °C": "15%"}}, {"step": "the film rearranges about the defect", "top": "a saddle", "sites": ["Ga3Zn"], "O_moves_Å": 0.82, "film's_change": {"furthest_move": "O by 0.82 Å", "move_over_0.5_Å": "2 O", "bonds_broken": "2 In–O, 2 Ga–O and 1 Zn–O", "bonds_made": "2 Zn–O"}, "moving_O's_metals": "Ga at 1.87 Å (4 O), In at 2.12 Å (5 O), Zn at 2.29 Å (5 O), Ga at 2.34 Å (5 O)", "atoms_within_3.5_Å_of_the_moving_O_xyz": "O 0.00 0.00 0.00; Ga 1.09 -0.01 -1.52; In -1.99 -0.64 0.30; Zn 0.05 1.57 1.66; Ga 0.97 -1.99 0.74; O 2.01 -1.47 -0.76; O -0.79 -2.16 1.32; O 1.49 1.72 -1.80; O -1.76 0.15 2.36; O 0.94 3.01 0.54; O -2.52 0.16 -2.37; O 1.04 0.81 3.22", "imaginary_wavenumber_cm⁻¹": 50, "over_the_lowest_site_eV": {"r²SCAN": 1.93, "HSE06": 1.92, "DD-PBE0": 1.96, "HISS": 2.04, "HSE06, relaxed": 1.9}, "prefactor_from_r²SCAN's_lowest_site_THz": {"100 °C": 2.7, "200 °C": 2.6, "300 °C": 2.5, "400 °C": 2.4}, "share_of_the_network's_resistance_in_r²SCAN": {"100 °C": "16%", "400 °C": "22%"}}, {"step": "O moves into the vacancy", "top": "a saddle", "sites": ["In3Ga", "InGa2"], "O_moves_Å": 1.9, "film's_change": {"furthest_move": "O by 1.90 Å", "move_over_0.5_Å": "5 O, 1 Zn and 1 In", "bonds_broken": "2 In–O and 1 Ga–O", "bonds_made": "4 In–O, 1 Ga–O and 2 Zn–O"}, "moving_O's_metals": "Ga at 1.87 Å (4 O), In at 2.11 Å (5 O), In at 2.35 Å (5 O)", "atoms_within_3.5_Å_of_the_moving_O_xyz": "O 0.00 0.00 0.00; Ga -0.89 -1.49 0.69; In 1.91 0.63 0.61; In -0.02 1.66 -1.67; O -1.68 -0.73 2.11; O 2.47 -1.31 -0.20; O 0.03 -0.14 -2.80; O 1.57 2.41 -0.55; In 1.29 -1.73 -2.07; O -2.17 -2.06 -0.52; Zn -1.68 -1.24 -2.22; O 0.32 -2.74 1.35; O -1.85 2.31 -1.09; Ga -0.73 0.51 3.06; Zn -2.85 1.48 0.21; Ga 2.14 -2.46 1.24", "imaginary_wavenumber_cm⁻¹": 43, "over_the_lowest_site_eV": {"r²SCAN": 1.82, "HSE06": 1.86, "DD-PBE0": 1.87, "HISS": 1.83, "HSE06, relaxed": 1.86}, "prefactor_from_r²SCAN's_lowest_site_THz": {"100 °C": 0.14, "200 °C": 0.16, "300 °C": 0.18, "400 °C": 0.19}, "share_of_the_network's_resistance_in_r²SCAN": {"100 °C": "21%", "400 °C": "10%"}, "sets_the_barrier_in": ["r²SCAN", "HSE06", "DD-PBE0", "HISS", "HSE06, relaxed"]}], "long-range_barrier_eV": {"r²SCAN": 1.82, "HSE06": 1.86, "DD-PBE0": 1.87, "HISS": 1.83, "HSE06, relaxed": 1.86}, "its_range_across_methods": {"eV": 0.05, "percent_of_their_mean": 3}, "that_barrier_plus_the_lowest_site's_formation_energy_eV": {"r²SCAN": 3.64, "HSE06": 3.91, "DD-PBE0": 4.86, "HISS": 4.91, "HSE06, relaxed": 3.97}, "plainly_relaxed_vacancies_over_the_lowest_site_in_r²SCAN_eV": {"least": 0.0, "median": 2.19}, "level_(+2/0)_between_the_lowest_forms,_from_the_conduction_edge_eV": {"r²SCAN": 0.46, "HSE06": 0.31, "DD-PBE0": -0.1, "HISS": 0.07, "HSE06, relaxed": 0.28}, "diffusivity": {"100 °C": {"log10_of_D_in_cm²/s": {"r²SCAN": -27.1, "HSE06": -27.2, "DD-PBE0": -27.6, "HISS": -27.6, "HSE06, relaxed": -27.0}, "range_in_decades": 0.6, "log10_of_D_at_the_edge": {"r²SCAN": -27.1, "HSE06": -27.2, "DD-PBE0": -30.2, "HISS": -27.7, "HSE06, relaxed": -27.0}}, "200 °C": {"log10_of_D_in_cm²/s": {"r²SCAN": -21.7, "HSE06": -21.8, "DD-PBE0": -22.1, "HISS": -22.2, "HSE06, relaxed": -21.7}, "range_in_decades": 0.5, "log10_of_D_at_the_edge": {"r²SCAN": -21.7, "HSE06": -21.8, "DD-PBE0": -24.1, "HISS": -22.2, "HSE06, relaxed": -21.7}}, "300 °C": {"log10_of_D_in_cm²/s": {"r²SCAN": -18.2, "HSE06": -18.2, "DD-PBE0": -18.5, "HSE06, relaxed": -18.1}, "range_in_decades": 0.5, "log10_of_D_at_the_edge": {"r²SCAN": -18.2, "HSE06": -18.2, "HSE06, relaxed": -18.1}}, "400 °C": {"log10_of_D_in_cm²/s": {"r²SCAN": -15.7, "HSE06": -15.7, "DD-PBE0": -15.9, "HISS": -16.1, "HSE06, relaxed": -15.6}, "range_in_decades": 0.4, "log10_of_D_at_the_edge": {"r²SCAN": -15.7, "HSE06": -15.7, "DD-PBE0": -17.3, "HISS": -16.1, "HSE06, relaxed": -15.6}}}, "Arrhenius_fit_of_D": {"activation_energy_eV": {"r²SCAN": 1.88, "HSE06": 1.9, "DD-PBE0": 1.94, "HISS": 1.92, "HSE06, relaxed": 1.9}, "log10_of_D0_in_cm²/s": {"r²SCAN": -1.6, "HSE06": -1.5, "DD-PBE0": -1.4, "HISS": -1.7, "HSE06, relaxed": -1.5}}, "notes": ["The defect was undone at 37 minima of charge +2, and gains of up to 0.37 eV were added back at 17 of all 467. Without that, r²SCAN's barrier in the search would be 1.98 eV and not 1.82."], "run_times": ["rough r²SCAN relaxations of a search, in our DFT code, 12 runs (171 atoms): 9 to 32 s each on one H100.", "rough r²SCAN searches for saddles, from guesses or nudged elastic bands, with their descents, in our DFT code, 197 runs (170 atoms): 36 to 216 s each on one H200.", "rough r²SCAN searches for saddles, from guesses or nudged elastic bands, with their descents, in our DFT code, 13 runs (170 atoms): 61 to 119 s each on one H100.", "rough r²SCAN relaxations of a search, in our DFT code, 144 runs (171 atoms): 8 to 49 s each on one H200.", "r²SCAN relaxation and single point, in our DFT code, 8 runs (170 atoms): 12 to 23 s each on one H200.", "single points in HSE06, DD-PBE0, HISS, with the search for lower states, in our DFT code (170 atoms): 50 s on one H100.", "HSE06 relaxation and single point, in our DFT code, 7 runs (170 atoms): 21 to 34 s each on one H200.", "the whole cell's rough r²SCAN force constants, by finite differences, in our DFT code, 12 runs (170 atoms): 113 to 166 s each on one H200.", "single points in HSE06, DD-PBE0, HISS, with the search for lower states, in our DFT code, 13 runs (170 atoms): 37 to 63 s each on one H200.", "HSE06 relaxation and single point, in our DFT code (170 atoms): 30 s on one H100.", "r²SCAN saddle search and single point, in our DFT code (170 atoms): 17 s on one H100.", "HSE06 saddle search and single point, in our DFT code, 6 runs (170 atoms): 27 to 66 s each on one H200.", "r²SCAN saddle search and single point, in our DFT code, 5 runs (170 atoms): 13 to 17 s each on one H200.", "the molecule O₂ in each method, in our DFT code (2 atoms): 88 s on one H200."]}